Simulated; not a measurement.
{"material": "P3₂21 SiO₂(10-10) on P-3m1 GeSb₄Te₇(0001)", "family": "junctions of semiconductors and insulators", "design": {"substrate": "GeSb4Te7", "film": "SiO2", "fit": 1}, "method": "Our DFT code. r²SCAN+rVV10 with PAW at 480 eV and a dipole correction, on two stoichiometric slabs that meet at one interface, in vacuum. A metal's slab is about 12 Å thick, and another's about 18 to 22 Å, or less in the densest crystals. The learned potential PET-MAD, with D3, thins the strained film, relaxes each slab's far face, and searches the placings of a few stored endings. It moves a magnetic metal, and some other magnets, only as a whole, and those thin as a usual metal does. For up to three pairs of endings, DFT then relaxes up to 6 Å on each side of the interface, with the rest of the film rigid, and the same atoms of each slab alone. The values are those of the pair with the highest work of separation less the cost of its two cuts, which is the potential's less what the bare slabs gain in DFT. Band edges are the unstrained bulk crystals' in HSE06, plus spin–orbit shifts from r²SCAN in VASP where an element is as heavy as Cu (in a magnet, only with Se, Br, Te or I). They are lined up by the atoms' potentials in each slab's middle, and followed to the interface along any field there. Where a metal's carriers enter r²SCAN's own bands, they are read just behind the relaxed atoms. The crystals were relaxed once beforehand in VASP's r²SCAN+rVV10, and PET-MAD ranked their faces.", "check_against_measurements": {"summary": "The valence offsets were compared with published measurements on 103 pairs, whatever face was measured, and the conduction offsets on 40, many of them derived from measured gaps. They were 0.91 and 0.93 eV off (root mean square). Half of the valence offsets were within 0.38 eV, but 19 missed by over 1 eV, and the worst by 3.9 eV. Sorted afterwards, those with a face that is said to be made neutral by a partly filled plane, or with a warning of a field, did no better than predicting no change, and those with a gap of over 6 eV were about 1.2 eV off. The work and the dipole are unchecked. About a fifth of the library was added after this comparison: most of its magnets, ordered alloys and semimetals, every crystal of over 24 atoms, and those with Pr, Nd or a noble gas.", "properties": {"valence offset": {"bar": "missed, with a mean error in a change of 0.92 eV, against a bar of 0.35 and 1.76 for predicting no change", "least_change_taken_as_resolved": "0.95 eV"}, "conduction offset": {"bar": "missed, with a mean error in a change of 0.70 eV, against a bar of 0.35 and 1.42 for predicting no change", "least_change_taken_as_resolved": "0.95 eV"}}}, "no_result": "The band edges of bulk GeSb₄Te₇ couldn't be calculated, so no DFT was run on the interface. The electrons did not reach self-consistency.", "run_times": ["r²SCAN+rVV10 potentials and edges of a bulk crystal in our DFT code, 2 runs (9 to 12 atoms): 8 to 17 s each on 16 vCPUs (AMD EPYC).", "HSE06 band edges of a bulk crystal in our DFT code, 2 runs (9 to 12 atoms): 16 to 36 s each on 16 vCPUs (AMD EPYC).", "a step, with no result: 393 s on 16 vCPUs (AMD EPYC).", "structure search with the learned potential PET-MAD and D3 (264 atoms): 1,503 s on 16 vCPUs (AMD EPYC)."]}